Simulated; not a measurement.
{"material": "P-3m1 SrZn₂As₂(0001) on P6₃/mmc MoS₂(0001)", "family": "junctions of semiconductors and insulators", "design": {"substrate": "MoS2", "film": "SrZn2As2", "fit": 1}, "method": "One abrupt interface between two stoichiometric slabs in vacuum, at 0 K, with the film strained to the substrate. Indices are on the axes of each space group's standard setting. Each crystal was relaxed beforehand in r²SCAN+rVV10 in VASP. The learned potential PET-MAD ranked its faces and endings, and with D3 chose the arrangement, and but for magnetic metals and some other magnets set the film's thinning and inner displacements and each slab's far face, which DFT holds as they are. r²SCAN+rVV10 in our DFT code (PAW, 480 eV, dipole correction) relaxed up to 6 Å on each side of the interface, and the same atoms of each slab alone, for up to three pairs of endings. The values are those of the pair with the highest work of separation less the cost of its two cuts, which is the potential's less what the bare slabs gain in DFT. Band edges are those of the unstrained bulk crystals in HSE06, plus any spin–orbit shift from r²SCAN in VASP, lined up by the atoms' potentials in each slab's middle, and followed to the interface along any field there.", "check_against_measurements": {"summary": "The valence offsets were compared with published measurements on 103 pairs, whatever face was measured, and the conduction offsets on 40, many of them derived from measured gaps. They were 0.91 and 0.93 eV off (root mean square). Half of the valence offsets were within 0.38 eV, but 19 missed by over 1 eV, and the worst by 3.9 eV. Sorted afterwards, those with a face that is said to be made neutral by a partly filled plane, or with a warning of a field, did no better than predicting no change, and those with a gap of over 6 eV were about 1.2 eV off. The work and the dipole are unchecked. About a fifth of the library was added after this comparison: most of its magnets, ordered alloys and semimetals, every crystal of over 24 atoms, and those with Pr, Nd or a noble gas.", "properties": {"valence offset": {"bar": "missed, with a mean error in a change of 0.92 eV, against a bar of 0.35 and 1.76 for predicting no change", "least_change_taken_as_resolved": "0.95 eV"}, "conduction offset": {"bar": "missed, with a mean error in a change of 0.70 eV, against a bar of 0.35 and 1.42 for predicting no change", "least_change_taken_as_resolved": "0.95 eV"}}}, "warnings": ["Nothing tests how far the two crystals would react in time, or whether this interface could be grown. Other faces, endings or oxygen contents can give very different values."], "substrate": {"formula": "MoS2", "space_group": "P6_3/mmc", "lattice_lengths_A": [3.175, 3.175, 12.402], "face": "(0001)", "cells_in_the_ending": 1, "outer_planes_before_relaxing": "S, Mo at 1.6 Å", "on_the_relaxed_bare_face": "each element's outermost atom lies at a depth of 0.0 Å for S and 1.6 Å for Mo", "hse06_gap_eV": 1.45, "r2scan_rvv10_gap_without_spin_orbit_coupling_eV": 1.01, "spin_orbit_coupling_included": true, "bare_ionisation_energy_eV": 5.73, "bare_electron_affinity_eV": 4.29}, "film": {"formula": "SrZn2As2", "space_group": "P-3m1", "lattice_lengths_A": [4.202, 4.202, 7.247], "face": "(0001)", "cells_in_the_ending": 1, "outer_planes_before_relaxing": "Zn, As at 0.7 Å, Sr at 2.7 Å", "on_the_relaxed_bare_face": "each element's outermost atom lies at a depth of 0.0 Å for Zn, 0.3 Å for As and 2.5 Å for Sr", "note": "The lattice lengths are the unstrained crystal's, and the bare levels the strained film's.", "hse06_gap_eV": 1.09, "r2scan_rvv10_gap_without_spin_orbit_coupling_eV": 0.73, "spin_orbit_coupling_included": true, "bare_ionisation_energy_eV": 4.71, "bare_electron_affinity_eV": 3.62}, "fit": "4 cells of SrZn₂As₂(0001) on 7 of MoS₂(0001), with [2-1-10] along [5-4-10], in 61.1 Å² and 164 atoms; the film is strained by −0.1% and −0.1% in the plane and +0.1% along its normal", "values": {"valence_offset_eV": 1.06, "conduction_offset_eV": 0.7, "work_of_separation_J_per_m2": 0.39, "shortest_distance_across_A": 2.77, "interface_dipole_eV": 0.04, "alignment": "staggered (type II), with the lower conduction edge in MoS₂ and the higher valence edge in SrZn₂As₂"}, "standard_errors": {}, "definitions": {"valence_offset_eV": "The film's valence edge less the substrate's.", "conduction_offset_eV": "The film's conduction edge less the substrate's.", "work_of_separation_J_per_m2": "The energy to part the interface into two relaxed slabs, with the film still strained.", "shortest_distance_across_A": "The shortest distance between an atom of the substrate and one of the film.", "interface_dipole_eV": "How far joining raises the film's levels against the substrate's, from where a common vacuum level puts them."}, "search": ["the learned potential PET-MAD, with D3's dispersion, relaxed 32 placings, and has a work of separation of 0.50 J/m² for this one", "MoS₂ ends, before relaxing and in one cell of its face, in S, Mo at 1.6 Å", "SrZn₂As₂ ends, before relaxing and in one cell of its face, in Zn, As at 0.7 Å, Sr at 2.7 Å"], "other_endings": [], "bonding": "shortest distance across 2.77 Å (Zn–S, the film's atom first); contacts within 1.17 times their covalent radii and 0.7 Å of both atoms' shortest: none", "structure": {"cell_A": [[-1.587, 8.248, 0.0], [-6.35, -5.499, 0.0], [0.0, 0.0, 64.8]], "symbols": "S Mo S S Mo S S Mo S S Mo S S Mo S S Mo S S Mo S S Mo S S Mo S S Mo S S Mo S S Mo S S Mo S S Mo S S Mo S S Mo S S Mo S S Mo S S Mo S S Mo S S Mo S S Mo S S Mo S S Mo S S Mo S S Mo S S Mo S S Mo S Zn As Sr As Zn Zn As Sr As Zn Zn As Sr As Zn Zn As Sr As Zn Zn As Sr As Zn Zn As Sr As Zn Zn As Sr As Zn Zn As Sr As Zn Zn As Sr As Zn Zn As Sr As Zn Zn As Sr As Zn Zn As Sr As Zn Zn As Sr As Zn Zn As Sr As Zn Zn As Sr As Zn Zn As Sr As Zn", "substrate_atoms": 84, "positions_from_the_learned_potential_A": [[-3.18, -1.83, 6.78], [-4.76, -0.92, 8.34], [-3.18, -1.83, 9.89], [-4.76, -0.92, 12.94], [-3.17, -1.83, 14.5], [-4.76, -0.92, 16.05], [-3.17, -1.83, 19.14], [-4.76, -0.92, 20.7], [-3.17, -1.83, 22.25], [-4.76, -0.93, 25.26], [-3.16, -1.84, 26.82], [-4.74, -0.9, 28.36], [-4.76, 0.92, 6.78], [-6.35, 1.83, 8.34], [-4.76, 0.92, 9.89], [-6.35, 1.83, 12.94], [-4.76, 0.92, 14.5], [-6.35, 1.83, 16.05], [-4.76, 0.92, 19.14], [-6.35, 1.83, 20.7], [-4.76, 0.92, 22.25], [-6.35, 1.84, 25.26], [-4.76, 0.91, 26.8], [-6.34, 1.81, 28.36], [-1.59, 0.92, 6.78], [-3.18, 1.83, 8.34], [-1.59, 0.92, 9.89], [-3.17, 1.83, 12.94], [-1.59, 0.92, 14.5], [-3.17, 1.83, 16.05], [-1.59, 0.92, 19.14], [-3.17, 1.83, 20.7], [-1.59, 0.92, 22.25], [-3.16, 1.83, 25.26], [-1.59, 0.92, 26.84], [-3.19, 1.84, 28.36], [-3.18, 3.67, 6.78], [-4.76, 4.58, 8.34], [-3.18, 3.67, 9.89], [-4.76, 4.58, 12.94], [-3.17, 3.67, 14.5], [-4.76, 4.58, 16.05], [-3.17, 3.67, 19.14], [-4.76, 4.58, 20.7], [-3.17, 3.67, 22.25], [-4.76, 4.58, 25.26], [-3.17, 3.67, 26.82], [-4.76, 4.58, 28.38], [-6.35, 3.67, 6.78], [-6.35, -3.67, 8.34], [-6.35, 3.67, 9.89], [-6.35, -3.67, 12.94], [-6.35, 3.67, 14.5], [-6.35, -3.67, 16.05], [-6.35, 3.67, 19.14], [-6.35, -3.67, 20.7], [-6.35, 3.67, 22.25], [-6.34, -3.67, 25.28], [-6.34, 3.66, 26.84], [-6.34, -3.67, 28.4], [-6.35, -1.83, 6.78], [-1.59, 4.58, 8.34], [-6.35, -1.83, 9.89], [-1.59, 4.58, 12.94], [-6.35, -1.83, 14.5], [-1.59, 4.58, 16.05], [-6.35, -1.83, 19.14], [-1.59, 4.58, 20.7], [-6.35, -1.83, 22.25], [-1.57, 4.58, 25.26], [-6.34, -1.83, 26.84], [-1.58, 4.58, 28.38], [-1.59, 6.42, 6.78], [-1.59, -0.92, 8.34], [-1.59, 6.42, 9.89], [-1.59, -0.92, 12.94], [-1.59, 6.42, 14.5], [-1.59, -0.92, 16.05], [-1.59, 6.42, 19.14], [-1.59, -0.92, 20.7], [-1.59, 6.42, 22.25], [-1.58, -0.91, 25.26], [-1.59, 6.41, 26.82], [-1.59, -0.91, 28.38], [-3.16, 5.51, 58.02], [-3.16, -0.9, 57.67], [-3.95, -3.19, 55.57], [-3.16, 5.51, 53.59], [-3.16, -0.9, 52.87], [-3.16, 5.51, 51.0], [-3.16, -0.9, 50.28], [-3.95, -3.19, 48.31], [-3.16, 5.51, 46.34], [-3.16, -0.9, 45.62], [-3.16, 5.51, 43.75], [-3.16, -0.9, 43.03], [-3.95, -3.19, 41.06], [-3.16, 5.51, 39.08], [-3.16, -0.9, 38.36], [-3.16, 5.51, 36.49], [-3.16, -0.9, 35.79], [-3.97, -3.19, 33.79], [-3.16, 5.51, 31.78], [-3.16, -0.9, 31.33], [-2.36, 1.39, 58.02], [-3.95, 3.22, 57.67], [-4.74, 0.93, 55.57], [-2.36, 1.39, 53.59], [-3.95, 3.22, 52.87], [-2.36, 1.39, 51.0], [-3.95, 3.22, 50.28], [-4.74, 0.93, 48.31], [-2.36, 1.39, 46.34], [-3.95, 3.22, 45.62], [-2.36, 1.39, 43.75], [-3.95, 3.22, 43.03], [-4.74, 0.93, 41.06], [-2.36, 1.39, 39.08], [-3.95, 3.22, 38.36], [-2.36, 1.39, 36.49], [-3.95, 3.22, 35.79], [-4.75, 0.93, 33.78], [-2.35, 1.39, 31.78], [-3.96, 3.22, 31.33], [-6.33, 2.76, 58.02], [-6.33, -3.65, 57.67], [-0.77, -0.44, 55.57], [-6.33, 2.76, 53.59], [-6.33, -3.65, 52.87], [-6.33, 2.76, 51.0], [-6.33, -3.65, 50.28], [-0.77, -0.44, 48.31], [-6.33, 2.76, 46.34], [-6.33, -3.65, 45.62], [-6.33, 2.76, 43.75], [-6.33, -3.65, 43.03], [-0.77, -0.44, 41.06], [-6.33, 2.76, 39.08], [-6.33, -3.65, 38.36], [-6.33, 2.76, 36.49], [-6.33, -3.65, 35.8], [-0.77, -0.43, 33.79], [-6.34, 2.78, 31.78], [-6.34, -3.65, 31.16], [-5.54, -1.36, 58.02], [-7.13, 0.47, 57.67], [-1.57, 3.68, 55.57], [-5.54, -1.36, 53.59], [-7.12, 0.47, 52.87], [-5.54, -1.36, 51.0], [-7.12, 0.47, 50.28], [-1.57, 3.68, 48.31], [-5.54, -1.36, 46.34], [-7.12, 0.47, 45.62], [-5.54, -1.36, 43.75], [-7.12, 0.47, 43.03], [-1.57, 3.68, 41.06], [-5.54, -1.36, 39.08], [-7.12, 0.47, 38.36], [-5.54, -1.36, 36.49], [-7.13, 0.47, 35.79], [-1.57, 3.67, 33.79], [-5.55, -1.37, 31.78], [-7.13, 0.47, 31.33]], "relaxed_positions_A": [[-3.18, -1.83, 6.78], [-4.76, -0.92, 8.34], [-3.18, -1.83, 9.89], [-4.76, -0.92, 12.94], [-3.17, -1.83, 14.5], [-4.76, -0.92, 16.05], [-3.17, -1.83, 19.14], [-4.76, -0.92, 20.7], [-3.17, -1.83, 22.25], [-4.76, -0.93, 25.3], [-3.17, -1.84, 26.86], [-4.74, -0.91, 28.41], [-4.76, 0.92, 6.78], [-6.35, 1.83, 8.34], [-4.76, 0.92, 9.89], [-6.35, 1.83, 12.94], [-4.76, 0.92, 14.5], [-6.35, 1.83, 16.05], [-4.76, 0.92, 19.14], [-6.35, 1.83, 20.7], [-4.76, 0.92, 22.25], [-6.35, 1.83, 25.3], [-4.76, 0.91, 26.84], [-6.34, 1.81, 28.41], [-1.59, 0.92, 6.78], [-3.18, 1.83, 8.34], [-1.59, 0.92, 9.89], [-3.17, 1.83, 12.94], [-1.59, 0.92, 14.5], [-3.17, 1.83, 16.05], [-1.59, 0.92, 19.14], [-3.17, 1.83, 20.7], [-1.59, 0.92, 22.25], [-3.16, 1.84, 25.3], [-1.59, 0.92, 26.87], [-3.19, 1.84, 28.41], [-3.18, 3.67, 6.78], [-4.76, 4.58, 8.34], [-3.18, 3.67, 9.89], [-4.76, 4.58, 12.94], [-3.17, 3.67, 14.5], [-4.76, 4.58, 16.05], [-3.17, 3.67, 19.14], [-4.76, 4.58, 20.7], [-3.17, 3.67, 22.25], [-4.76, 4.58, 25.31], [-3.17, 3.67, 26.86], [-4.76, 4.58, 28.43], [-6.35, 3.67, 6.78], [-6.35, -3.67, 8.34], [-6.35, 3.67, 9.89], [-6.35, -3.67, 12.94], [-6.35, 3.67, 14.5], [-6.35, -3.67, 16.05], [-6.35, 3.67, 19.14], [-6.35, -3.67, 20.7], [-6.35, 3.67, 22.25], [-6.35, -3.67, 25.33], [-6.35, 3.66, 26.87], [-6.35, -3.67, 28.45], [-6.35, -1.83, 6.78], [-1.59, 4.58, 8.34], [-6.35, -1.83, 9.89], [-1.59, 4.58, 12.94], [-6.35, -1.83, 14.5], [-1.59, 4.58, 16.05], [-6.35, -1.83, 19.14], [-1.59, 4.58, 20.7], [-6.35, -1.83, 22.25], [-1.58, 4.58, 25.31], [-6.34, -1.83, 26.87], [-1.58, 4.58, 28.43], [-1.59, 6.42, 6.78], [-1.59, -0.92, 8.34], [-1.59, 6.42, 9.89], [-1.59, -0.92, 12.94], [-1.59, 6.42, 14.5], [-1.59, -0.92, 16.05], [-1.59, 6.42, 19.14], [-1.59, -0.92, 20.7], [-1.59, 6.42, 22.25], [-1.59, -0.91, 25.31], [-1.59, 6.41, 26.86], [-1.59, -0.92, 28.43], [-3.16, 5.52, 58.05], [-3.16, -0.9, 57.71], [-3.95, -3.19, 55.6], [-3.16, 5.52, 53.63], [-3.16, -0.9, 52.91], [-3.16, 5.52, 51.04], [-3.16, -0.9, 50.32], [-3.95, -3.19, 48.34], [-3.16, 5.52, 46.37], [-3.16, -0.9, 45.65], [-3.16, 5.52, 43.78], [-3.16, -0.9, 43.06], [-3.95, -3.19, 41.09], [-3.16, 5.52, 39.12], [-3.16, -0.9, 38.4], [-3.16, 5.52, 36.53], [-3.16, -0.89, 35.81], [-3.96, -3.19, 33.84], [-3.16, 5.51, 31.76], [-3.17, -0.9, 31.37], [-2.37, 1.39, 58.05], [-3.96, 3.22, 57.71], [-4.75, 0.94, 55.6], [-2.37, 1.39, 53.63], [-3.95, 3.23, 52.91], [-2.37, 1.39, 51.04], [-3.95, 3.23, 50.32], [-4.75, 0.93, 48.34], [-2.37, 1.39, 46.37], [-3.95, 3.23, 45.65], [-2.37, 1.39, 43.78], [-3.95, 3.23, 43.06], [-4.75, 0.93, 41.09], [-2.37, 1.39, 39.12], [-3.95, 3.23, 38.4], [-2.37, 1.39, 36.53], [-3.95, 3.23, 35.81], [-4.75, 0.93, 33.84], [-2.36, 1.38, 31.78], [-3.95, 3.21, 31.37], [-6.33, 2.77, 58.05], [-6.34, -3.65, 57.71], [-0.78, -0.44, 55.6], [-6.33, 2.77, 53.63], [-6.33, -3.65, 52.91], [-6.33, 2.77, 51.04], [-6.33, -3.65, 50.32], [-0.78, -0.44, 48.34], [-6.33, 2.77, 46.37], [-6.33, -3.65, 45.65], [-6.33, 2.77, 43.78], [-6.33, -3.65, 43.06], [-0.78, -0.44, 41.09], [-6.33, 2.77, 39.12], [-6.33, -3.65, 38.4], [-6.33, 2.77, 36.53], [-6.33, -3.64, 35.82], [-0.77, -0.43, 33.84], [-6.34, 2.78, 31.78], [-6.34, -3.65, 31.22], [-5.54, -1.36, 58.05], [-7.13, 0.48, 57.71], [-1.57, 3.69, 55.6], [-5.54, -1.36, 53.63], [-7.13, 0.48, 52.91], [-5.54, -1.36, 51.04], [-7.13, 0.48, 50.32], [-1.57, 3.68, 48.34], [-5.54, -1.36, 46.37], [-7.13, 0.48, 45.65], [-5.54, -1.36, 43.78], [-7.13, 0.48, 43.06], [-1.57, 3.68, 41.09], [-5.54, -1.36, 39.12], [-7.13, 0.48, 38.4], [-5.54, -1.36, 36.53], [-7.13, 0.48, 35.81], [-1.57, 3.67, 33.84], [-5.56, -1.38, 31.78], [-7.12, 0.48, 31.37]], "largest_force_eV_per_A": 0.026}, "run_times": ["structure search with the learned potential PET-MAD and D3 (164 atoms): 188 s on 16 vCPUs (AMD EPYC).", "r²SCAN+rVV10 potentials and edges of a bulk crystal in our DFT code, 2 runs (5 to 6 atoms): 5 s each on 16 vCPUs (AMD EPYC, Intel Xeon).", "HSE06 band edges of a bulk crystal in our DFT code, 2 runs (5 to 6 atoms): 6 to 7 s each on 16 vCPUs (AMD EPYC).", "r²SCAN+rVV10 relaxation of a slab in our DFT code, 3 runs (80 to 164 atoms): 27 to 306 s each on 16 vCPUs (AMD EPYC).", "r²SCAN+rVV10 single point of a slab in our DFT code (164 atoms): 206 s on 60 vCPUs (AMD EPYC).", "r²SCAN+rVV10 single point of a slab in our DFT code, 2 runs (80 to 84 atoms): 49 to 57 s each on 16 vCPUs (AMD EPYC)."]}